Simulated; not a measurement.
{"material": "Cmcm Ca₃VN₃(100) on P-31m SrSb₂O₆(10-12)", "family": "junctions of semiconductors and insulators", "design": {"substrate": "SrSb2O6", "film": "Ca3VN3", "fit": 1}, "method": "One abrupt interface between two stoichiometric slabs in vacuum, at 0 K, with the film strained to the substrate. Indices are on the axes of each space group's standard setting. Each crystal was relaxed beforehand in r²SCAN+rVV10 in VASP. The learned potential PET-MAD ranked its faces and endings, and with D3 chose the arrangement, and but for magnetic metals and some other magnets set the film's thinning and inner displacements and each slab's far face, which DFT holds as they are. r²SCAN+rVV10 in our DFT code (PAW, 480 eV, dipole correction) relaxed up to 6 Å on each side of the interface, and the same atoms of each slab alone, for up to three pairs of endings. The values are those of the pair with the highest work of separation less the cost of its two cuts, which is the potential's less what the bare slabs gain in DFT. Band edges are those of the unstrained bulk crystals in HSE06, plus any spin–orbit shift from r²SCAN in VASP, lined up by the atoms' potentials in each slab's middle, and followed to the interface along any field there.", "check_against_measurements": {"summary": "The valence offsets were compared with published measurements on 103 pairs, whatever face was measured, and the conduction offsets on 40, many of them derived from measured gaps. They were 0.91 and 0.93 eV off (root mean square). Half of the valence offsets were within 0.38 eV, but 19 missed by over 1 eV, and the worst by 3.9 eV. Sorted afterwards, those with a face that is said to be made neutral by a partly filled plane, or with a warning of a field, did no better than predicting no change, and those with a gap of over 6 eV were about 1.2 eV off. The work and the dipole are unchecked. About a fifth of the library was added after this comparison: most of its magnets, ordered alloys and semimetals, every crystal of over 24 atoms, and those with Pr, Nd or a noble gas.", "properties": {"valence offset": {"bar": "missed, with a mean error in a change of 0.92 eV, against a bar of 0.35 and 1.76 for predicting no change", "least_change_taken_as_resolved": "0.95 eV"}, "conduction offset": {"bar": "missed, with a mean error in a change of 0.70 eV, against a bar of 0.35 and 1.42 for predicting no change", "least_change_taken_as_resolved": "0.95 eV"}}}, "warnings": ["Nothing tests how far the two crystals would react in time, or whether this interface could be grown. Other faces, endings or oxygen contents can give very different values."], "caution": "Some of these results are doubtful; see the notes after them.", "substrate": {"formula": "SrSb2O6", "space_group": "P-31m", "lattice_lengths_A": [5.286, 5.286, 5.347], "face": "(10-12)", "cells_in_the_ending": 1, "outer_planes_before_relaxing": "SbO, O at 0.5 Å, SrO₂ at 1.0 Å, SbO at 1.6 Å", "on_the_relaxed_bare_face": "each element's outermost atom lies at a depth of 0.0 Å for O, 0.7 Å for Sb and 1.1 Å for Sr", "hse06_gap_eV": 4.86, "r2scan_rvv10_gap_without_spin_orbit_coupling_eV": 3.7, "spin_orbit_coupling_included": true, "bare_ionisation_energy_eV": 8.81, "bare_electron_affinity_eV": 3.95}, "film": {"formula": "Ca3VN3", "space_group": "Cmcm", "lattice_lengths_A": [8.495, 10.317, 5.046], "face": "(100)", "cells_in_the_ending": 1, "outer_planes_before_relaxing": "Ca₂N₂, Ca₂V₂N₂ at 1.8 Å", "on_the_relaxed_bare_face": "each element's outermost atom lies at a depth of 0.0 Å for Ca, 0.3 Å for N and 1.7 Å for V", "note": "The lattice lengths are the unstrained crystal's, and the bare levels the strained film's.", "hse06_gap_eV": 1.91, "r2scan_rvv10_gap_without_spin_orbit_coupling_eV": 1.05, "spin_orbit_coupling_included": false, "bare_ionisation_energy_eV": 2.93, "bare_electron_affinity_eV": 1.02}, "fit": "1 cell of Ca₃VN₃(100) on 1 of SrSb₂O₆(10-12), with [001] along [1-210], in 56.0 Å² and 156 atoms; the film is strained by +4.8% and +2.8% in the plane and −2.1% along its normal", "values": {"valence_offset_eV": 4.33, "conduction_offset_eV": 1.38, "work_of_separation_J_per_m2": 2.58, "shortest_distance_across_A": 1.83, "interface_dipole_eV": -1.55, "alignment": "staggered (type II), with the lower conduction edge in SrSb₂O₆ and the higher valence edge in Ca₃VN₃"}, "standard_errors": {"valence_offset_eV": 0.2, "conduction_offset_eV": 0.2, "interface_dipole_eV": 0.2}, "definitions": {"valence_offset_eV": "The film's valence edge less the substrate's.", "conduction_offset_eV": "The film's conduction edge less the substrate's.", "work_of_separation_J_per_m2": "The energy to part the interface into two relaxed slabs, with the film still strained.", "shortest_distance_across_A": "The shortest distance between an atom of the substrate and one of the film.", "interface_dipole_eV": "How far joining raises the film's levels against the substrate's, from where a common vacuum level puts them.", "standard_errors": "Rough allowances for tied endings, a field in a slab, charge in r²SCAN's bands or a semimetal's gap on the k-mesh. They aren't statistical, and leave out the method's own error."}, "search": ["the learned potential PET-MAD, with D3's dispersion, relaxed 32 placings, and has a work of separation of 2.70 J/m² for this one", "SrSb₂O₆ ends, before relaxing and in one cell of its face, in SbO, O at 0.5 Å, SrO₂ at 1.0 Å, SbO at 1.6 Å", "Ca₃VN₃ ends, before relaxing and in one cell of its face, in Ca₂N₂, Ca₂V₂N₂ at 1.8 Å"], "other_endings": [], "bonding": "shortest distance across 1.83 Å (V–O, the film's atom first); contacts within 1.17 times their covalent radii and 0.7 Å of both atoms' shortest: V–O 1.8 per nm² at 1.83 Å, Ca–O 16.1 per nm² at 2.13–2.54 Å, N–Sb 1.8 per nm² at 2.13 Å, N–Sr 1.8 per nm² at 2.47 Å", "structure": {"cell_A": [[5.286, 0.0, 0.0], [0.0, 10.603, 0.0], [0.0, 0.0, 57.6]], "symbols": "O Sb O O Sr O O Sb O O Sb O O Sr O O Sb O O Sb O O Sr O O Sb O O Sb O O Sr O O Sb O O Sb O O Sr O O Sb O O Sb O O Sr O O Sb O O Sb O O Sr O O Sb O O Sb O O Sr O O Sb O Ca Ca N N Ca Ca V V N N N N Ca Ca Ca Ca N N Ca Ca V V N N N N Ca Ca Ca Ca N N Ca Ca V V N N N N Ca Ca Ca Ca N N Ca Ca V V N N N N Ca Ca Ca Ca N N Ca Ca V V N N N N Ca Ca Ca Ca N N Ca Ca V V N N N N Ca Ca", "substrate_atoms": 72, "positions_from_the_learned_potential_A": [[3.18, 9.72, 7.29], [2.91, 7.9, 7.95], [2.02, 6.42, 7.28], [1.01, 0.94, 8.09], [2.6, 4.29, 8.4], [4.48, 7.19, 8.62], [3.61, 1.9, 8.65], [2.61, 0.16, 8.92], [1.99, 8.86, 9.39], [0.6, 3.42, 9.55], [5.28, 1.49, 9.69], [4.27, 10.4, 9.98], [3.61, 4.82, 10.52], [5.27, 8.17, 10.65], [1.64, 0.8, 10.59], [1.0, 5.81, 11.05], [5.28, 4.1, 11.34], [4.62, 2.24, 11.45], [3.29, 7.29, 11.96], [2.63, 5.42, 12.14], [1.64, 3.71, 12.4], [1.0, 8.79, 12.81], [2.64, 1.44, 12.9], [4.29, 4.69, 12.99], [3.64, 9.76, 13.38], [2.64, 8.06, 13.67], [1.99, 6.18, 13.86], [0.65, 0.65, 14.25], [0.0, 9.38, 14.44], [4.29, 7.67, 14.73], [3.64, 2.14, 15.12], [-0.0, 5.39, 15.21], [1.65, 8.65, 15.3], [1.0, 3.11, 15.69], [5.29, 1.41, 15.98], [4.64, 10.14, 16.17], [3.29, 4.6, 16.56], [2.64, 2.73, 16.75], [1.65, 1.02, 17.04], [1.0, 6.09, 17.43], [2.64, 9.35, 17.52], [4.29, 2.0, 17.6], [3.64, 7.07, 18.0], [2.64, 5.36, 18.29], [1.99, 3.49, 18.47], [0.65, 8.56, 18.87], [0.0, 6.68, 19.06], [4.29, 4.98, 19.34], [3.64, 10.05, 19.74], [-0.0, 2.7, 19.83], [1.65, 5.96, 19.93], [0.98, 0.43, 20.39], [5.28, 9.31, 20.6], [4.65, 7.44, 20.8], [3.31, 1.88, 21.22], [2.64, 0.01, 21.36], [1.64, 8.92, 21.72], [1.0, 3.35, 22.07], [2.72, 6.65, 22.05], [4.26, 9.89, 22.26], [3.66, 4.34, 22.55], [2.66, 2.65, 22.89], [2.07, 0.78, 23.23], [0.7, 5.92, 23.35], [0.02, 4.08, 23.61], [4.3, 2.37, 24.15], [3.65, 7.55, 24.31], [3.54, 9.91, 24.68], [1.67, 3.32, 24.54], [5.22, 10.28, 26.73], [5.27, 6.82, 25.0], [4.53, 4.97, 25.26], [1.13, 6.46, 50.32], [3.77, 8.54, 50.32], [1.12, 8.68, 50.05], [3.75, 6.33, 50.04], [3.77, 1.14, 48.45], [1.13, 3.26, 48.46], [3.78, 5.36, 48.56], [1.13, 9.64, 48.56], [3.77, 3.54, 48.47], [1.13, 0.86, 48.47], [3.77, 6.16, 46.93], [1.13, 8.84, 46.94], [3.78, 8.66, 46.81], [1.14, 6.32, 46.8], [1.13, 0.99, 46.14], [3.77, 3.42, 46.14], [1.12, 3.49, 46.02], [3.76, 0.93, 46.01], [3.78, 6.35, 44.42], [1.14, 8.65, 44.43], [3.78, 0.1, 44.42], [1.13, 4.3, 44.42], [3.78, 8.86, 44.42], [1.14, 6.14, 44.42], [3.78, 0.9, 42.81], [1.13, 3.49, 42.81], [3.78, 3.38, 42.66], [1.14, 1.02, 42.66], [1.13, 6.33, 42.03], [3.78, 8.68, 42.03], [1.13, 8.81, 41.88], [3.78, 6.2, 41.88], [3.78, 1.05, 40.26], [1.14, 3.35, 40.27], [3.78, 5.4, 40.26], [1.13, 9.6, 40.27], [3.78, 3.56, 40.26], [1.14, 0.84, 40.26], [3.78, 6.21, 38.65], [1.13, 8.8, 38.66], [3.78, 8.68, 38.5], [1.14, 6.32, 38.5], [1.13, 1.02, 37.87], [3.78, 3.38, 37.87], [1.13, 3.51, 37.72], [3.78, 0.9, 37.72], [3.78, 6.35, 36.11], [1.14, 8.65, 36.11], [3.78, 0.1, 36.11], [1.13, 4.3, 36.11], [3.78, 8.86, 36.11], [1.14, 6.14, 36.11], [3.78, 0.9, 34.49], [1.13, 3.49, 34.5], [3.78, 3.38, 34.34], [1.14, 1.02, 34.34], [1.13, 6.33, 33.72], [3.78, 8.68, 33.71], [1.13, 8.81, 33.56], [3.78, 6.2, 33.56], [3.78, 1.05, 31.95], [1.14, 3.35, 31.95], [3.78, 5.4, 31.95], [1.13, 9.6, 31.95], [3.78, 3.56, 31.95], [1.14, 0.84, 31.95], [3.68, 6.28, 30.4], [1.0, 8.78, 30.37], [3.68, 8.74, 30.24], [1.06, 6.36, 30.28], [1.1, 1.14, 29.25], [3.79, 3.26, 29.56], [1.4, 3.66, 29.69], [3.86, 0.66, 29.42], [3.59, 6.35, 27.99], [0.96, 8.56, 27.84], [3.72, 10.51, 27.77], [0.97, 4.24, 28.1], [3.3, 8.75, 27.95], [0.72, 6.06, 28.0], [2.64, 0.8, 26.76], [5.26, 2.95, 27.45], [3.33, 3.18, 26.25], [0.71, 1.5, 25.77]], "relaxed_positions_A": [[3.18, 9.72, 7.29], [2.91, 7.9, 7.95], [2.02, 6.42, 7.28], [1.01, 0.94, 8.09], [2.6, 4.29, 8.4], [4.48, 7.19, 8.62], [3.61, 1.9, 8.65], [2.61, 0.16, 8.92], [1.99, 8.86, 9.39], [0.6, 3.42, 9.55], [5.28, 1.49, 9.69], [4.27, 10.4, 9.98], [3.61, 4.82, 10.52], [5.27, 8.17, 10.65], [1.64, 0.8, 10.59], [1.0, 5.81, 11.05], [5.28, 4.1, 11.34], [4.62, 2.24, 11.45], [3.29, 7.29, 11.96], [2.63, 5.42, 12.14], [1.64, 3.71, 12.4], [1.0, 8.79, 12.81], [2.64, 1.44, 12.9], [4.29, 4.69, 12.99], [3.64, 9.76, 13.38], [2.64, 8.06, 13.67], [1.99, 6.18, 13.86], [0.65, 0.65, 14.25], [0.0, 9.38, 14.44], [4.29, 7.67, 14.73], [3.64, 2.14, 15.12], [0.0, 5.39, 15.21], [1.65, 8.65, 15.3], [1.0, 3.11, 15.69], [5.29, 1.41, 15.98], [4.64, 10.14, 16.17], [3.29, 4.6, 16.56], [2.64, 2.73, 16.75], [1.65, 1.02, 17.04], [1.0, 6.09, 17.43], [2.64, 9.35, 17.52], [4.29, 2.0, 17.6], [3.64, 7.07, 18.0], [2.64, 5.36, 18.29], [1.99, 3.49, 18.47], [0.65, 8.56, 18.87], [0.0, 6.68, 19.06], [4.29, 4.98, 19.34], [3.64, 10.05, 19.74], [0.0, 2.7, 19.83], [1.65, 5.96, 19.91], [0.97, 0.39, 20.37], [5.27, 9.29, 20.63], [4.62, 7.43, 20.75], [3.36, 1.8, 21.17], [2.63, -0.02, 21.37], [1.63, 8.88, 21.7], [1.07, 3.28, 21.95], [2.75, 6.56, 22.07], [4.21, 9.75, 22.27], [3.7, 4.3, 22.37], [2.73, 2.64, 22.84], [2.08, 0.75, 23.15], [0.72, 5.91, 23.12], [0.09, 4.14, 23.46], [4.36, 2.44, 24.0], [3.93, 7.5, 25.32], [3.09, 9.6, 24.75], [1.71, 3.32, 24.41], [5.32, 10.81, 27.4], [5.69, 6.69, 25.37], [4.69, 4.94, 25.12], [0.7, 6.78, 50.23], [3.34, 8.85, 50.23], [0.69, 9.0, 49.96], [3.33, 6.64, 49.95], [3.34, 1.45, 48.36], [0.7, 3.57, 48.37], [3.35, 5.67, 48.47], [0.71, 9.96, 48.47], [3.35, 3.85, 48.38], [0.7, 1.17, 48.38], [3.34, 6.47, 46.84], [0.7, 9.15, 46.85], [3.35, 8.97, 46.72], [0.71, 6.64, 46.71], [0.71, 1.3, 46.05], [3.35, 3.74, 46.05], [0.7, 3.8, 45.93], [3.34, 1.24, 45.92], [3.35, 6.66, 44.33], [0.71, 8.96, 44.34], [3.35, 0.41, 44.33], [0.71, 4.61, 44.33], [3.35, 9.18, 44.33], [0.71, 6.45, 44.33], [3.35, 1.22, 42.72], [0.71, 3.81, 42.72], [3.36, 3.69, 42.57], [0.71, 1.33, 42.57], [0.71, 6.64, 41.94], [3.35, 8.99, 41.94], [0.71, 9.12, 41.79], [3.36, 6.51, 41.79], [3.35, 1.36, 40.17], [0.71, 3.66, 40.18], [3.35, 5.72, 40.17], [0.71, 9.92, 40.18], [3.35, 3.88, 40.17], [0.71, 1.15, 40.17], [3.35, 6.52, 38.56], [0.71, 9.11, 38.56], [3.36, 8.99, 38.41], [0.71, 6.63, 38.41], [0.71, 1.34, 37.78], [3.35, 3.69, 37.78], [0.71, 3.82, 37.63], [3.36, 1.21, 37.63], [3.35, 6.66, 36.02], [0.71, 8.96, 36.02], [3.35, 0.41, 36.02], [0.71, 4.61, 36.02], [3.35, 9.18, 36.02], [0.71, 6.45, 36.02], [3.35, 1.22, 34.4], [0.71, 3.81, 34.41], [3.36, 3.69, 34.25], [0.71, 1.33, 34.25], [0.71, 6.64, 33.63], [3.35, 8.99, 33.62], [0.71, 9.12, 33.47], [3.36, 6.51, 33.47], [3.35, 1.36, 31.86], [0.71, 3.66, 31.86], [3.35, 5.72, 31.86], [0.71, 9.92, 31.86], [3.35, 3.88, 31.86], [0.71, 1.15, 31.86], [3.33, 6.47, 30.22], [0.64, 8.97, 30.32], [3.31, 8.91, 30.19], [0.68, 6.54, 30.13], [0.72, 1.54, 29.17], [3.38, 3.8, 29.5], [0.84, 4.1, 29.58], [3.28, 1.21, 29.24], [3.28, 6.79, 27.51], [0.71, 8.88, 27.98], [3.52, 10.87, 27.72], [0.69, 4.5, 27.89], [3.09, 9.11, 27.86], [0.48, 6.37, 27.48], [2.84, 0.95, 26.24], [5.42, 3.07, 27.14], [3.31, 3.27, 26.15], [0.61, 1.46, 25.64]], "largest_force_eV_per_A": 0.035}, "notes_on_the_results": {"warnings": ["In r²SCAN's narrower gaps the two crystals' bands overlap, so charge that passes between them may make the offsets too small.", "The joined cell has rearranged, moving an atom of O in SrSb₂O₆ by 3.6 Å and an atom of N in Ca₃VN₃ by 1.4 Å, and another search could end elsewhere.", "The crystals have begun to react or mix, and the values include that. These atoms have lost at least half of their shortest bonds to their own crystal, and are bonded to the other: 1 O of SrSb₂O₆ (from Sb to V)."]}, "run_times": ["structure search with the learned potential PET-MAD and D3 (156 atoms): 480 s on 16 vCPUs (AMD EPYC).", "r²SCAN+rVV10 potentials and edges of a bulk crystal in our DFT code, 2 runs (9 to 14 atoms): 5 s each on 16 vCPUs (AMD EPYC).", "HSE06 band edges of a bulk crystal in our DFT code, 2 runs (9 to 14 atoms): 9 to 10 s each on 16 vCPUs (AMD EPYC).", "r²SCAN+rVV10 relaxation of a slab in our DFT code, 3 runs (72 to 156 atoms): 56 to 1,167 s each on 16 vCPUs (AMD EPYC, Intel Xeon).", "r²SCAN+rVV10 single point of a slab in our DFT code, 3 runs (72 to 156 atoms): 23 to 265 s each on 16 vCPUs (AMD EPYC, Intel Xeon)."]}